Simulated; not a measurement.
{"formula": "La4Pd12As", "space_group": "Im-3m", "property": "plasma frequency and Fermi velocity", "method": {"name": "r²SCAN", "program": "The DFT code and BoltzTraP2 26.3.1", "known_error": "In our tests on 28 metals, its plasma frequencies missed the measured ones by 13% in the median and were mostly too high, most of all in the magnets Fe and FeSn, at 1.7 and 2.6 times the measured."}, "notes": ["BoltzTraP2 interpolated the bands from 35 irreducible k-points. The sums over the Fermi surface are at 300 K, without spin–orbit coupling. The plasma frequency is Drude's, unscreened. All electrons are taken to have one mean free path λ, which isn't calculated. Correlations that make electrons heavier are left out."], "structure": {"cell": {"a": 8.613}, "sites": [["La", "8c", 0.25, 0.25, 0.25], ["Pd", "12d", 0.25, 0, 0.5], ["Pd", "12e", 0.2912, 0, 0], ["As", "2a", 0, 0, 0]], "relaxed_in": "r²SCAN", "starting_structure": "a guess, made by putting other elements into another crystal's structure, and relaxing or resizing it with learned potentials"}, "values": {"plasma_frequency_eV": 2.99, "rms_fermi_velocity_1e5_m_per_s": 5.51, "resistivity_times_mean_free_path_1e-16_ohm_m2": 31.4}, "ground_state": {"method": "r²SCAN", "program": "dft", "energy_above_hull_meV_per_atom": 0, "magnetic_order": "none"}, "notes_on_the_results": {"notes": ["On their own k-mesh, these sums have 0.21 states per eV and atom at the Fermi level."]}, "run_times": {"this_property": ["r²SCAN single point with band energies (17 atoms, 6×6×6 k-mesh, bands at 20 k-points): 18 s on 4 vCPUs (AMD EPYC).", "r²SCAN single point with band energies, 2 runs (17 atoms, 6×6×6 k-mesh): 9 s (bands at 35 k-points) and 59 s (bands at 320 k-points) on 16 vCPUs.", "BoltzTraP2, band interpolation and Boltzmann transport, 2 runs (17 atoms, 4 bands): 4 s (20 irreducible k-points) and 5 s (35 irreducible k-points) on 4 vCPUs (AMD EPYC).", "Together these used 20 vCPU-minutes."]}}